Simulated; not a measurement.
{"material": "P4/mmm PdHg(101) on Pnna GeAsSe(001)", "family": "metals on semiconductors and insulators", "design": {"substrate": "GeAsSe", "film": "PdHg", "fit": 1}, "method": "One abrupt interface between two stoichiometric slabs in vacuum, at 0 K, with the film strained to the substrate. Indices are on the axes of each space group's standard setting. Each crystal was relaxed beforehand in r²SCAN+rVV10 in VASP. The learned potential PET-MAD ranked its faces and endings, and with D3 chose the arrangement, and but for magnetic metals and some other magnets set the film's thinning and inner displacements and each slab's far face, which DFT holds as they are. r²SCAN+rVV10 in our DFT code (PAW, 480 eV, dipole correction) relaxed up to 6 Å on each side of the interface, and the same atoms of each slab alone, for up to three pairs of endings. The values are those of the pair with the highest work of separation less the cost of its two cuts, which is the potential's less what the bare slabs gain in DFT. Band edges are those of the unstrained bulk crystals in HSE06, plus any spin–orbit shift from r²SCAN in VASP, lined up by the atoms' potentials in each slab's middle, and followed to the interface along any field there.", "check_against_measurements": {"summary": "The barriers were compared with published measurements on 249 pairs, whatever face was measured and with a pair's two barriers related by its measured gap, and were 0.45 eV off for electrons and 0.53 for holes (root mean square), with the largest misses on wide gaps. Their differences between two substrates under one metal beat predicting none, though for electrons only narrowly without the gaps of over 5 eV, but those between two metals on one substrate didn't: they were 0.44 eV off against 0.38, though 70% of those measured at 0.2 eV or more had the right sign. The works were compared with those of 62 pairs, mostly from liquid drops on ceramics or glass and then raised by 28% (the median by which the solid metals' calculated surface energies exceed their liquids' measured surface tensions), and were 0.76 J/m² too high on average, most of all on nitrides, SiC and diamond, and their differences were worse than predicting none (1.04 against 0.54 J/m²). The dipole is unchecked. Where two metals' barriers were calculated to differ by 0.65 eV or more, the measured difference was typically a third of that, so a ranking of metals is the calculation's, and may not hold in real contacts. The 25 electron barriers that were calculated at 0.6 eV or less, with 1.5 eV or more for holes, were 0.5 eV too low on average. About a fifth of the library was added after this comparison: most of its magnets, ordered alloys and semimetals, every crystal of over 24 atoms, and those with Pr, Nd or a noble gas. Eleven electron barriers with those metals, seven of them Cr's, were then 0.77 eV off, or 0.43 without Cr on BN, which was 2.2 eV too low. Three more were stopped unfinished.", "properties": {"electron barrier": {"bar": "missed, with an error in a change of substrate of 0.63 eV, against a bar of 0.40 and 1.31 for predicting no change", "least_change_taken_as_resolved": "0.65 eV"}, "hole barrier": {"bar": "missed, with an error in a change of substrate of 0.80 eV, against a bar of 0.40 and 1.71 for predicting no change", "least_change_taken_as_resolved": "0.8 eV"}}, "failed": {"a barrier's change between two metals on one substrate": "an error of 0.44 eV, against a bar of 0.40 and 0.38 for predicting no change", "work of separation": "an error in a change of 1.04 J/m², against a bar of 0.45 and 0.54 for predicting no change"}}, "known_limit": "Against measurements of liquid metals on crystals with a gap, this method's works of separation did worse than predicting no change. They are those of ideal, clean faces, and can be many times the measured ones, above all on diamond, SiC and nitrides.", "warnings": ["Nothing tests how far the two crystals would react in time, or whether this interface could be grown. Other faces, endings or oxygen contents can give very different values."], "substrate": {"formula": "GeAsSe", "space_group": "Pnna", "lattice_lengths_A": [5.091, 10.189, 11.843], "face": "(001)", "cells_in_the_ending": 1, "outer_planes_before_relaxing": "As₂Se₂, Ge₃ at 1.6 Å, Ge at 1.8 Å", "on_the_relaxed_bare_face": "each element's outermost atom lies at a depth of 0.0 Å for Se, 0.3 Å for As and 1.5 Å for Ge", "hse06_gap_eV": 2.28, "r2scan_rvv10_gap_without_spin_orbit_coupling_eV": 1.83, "spin_orbit_coupling_included": true, "bare_ionisation_energy_eV": 6.04, "bare_electron_affinity_eV": 3.76}, "film": {"formula": "PdHg", "space_group": "P4/mmm", "lattice_lengths_A": [3.03, 3.03, 3.791], "face": "(101)", "cells_in_the_ending": 1, "outer_planes_before_relaxing": "PdHg, PdHg at 2.4 Å", "on_the_relaxed_bare_face": "each element's outermost atom lies at a depth of 0.0 Å for Hg and 0.3 Å for Pd", "note": "The lattice lengths are the unstrained crystal's, and the bare levels the strained film's.", "bare_work_function_eV": 4.69}, "fit": "7 cells of PdHg(101) on 2 of GeAsSe(001), with [10-1] along [100], in 103.7 Å² and 166 atoms; the film is strained by +4.9% and −3.9% in the plane and +0.2% along its normal", "values": {"electron_barrier_eV": 0.66, "hole_barrier_eV": 1.62, "work_of_separation_J_per_m2": 0.65, "shortest_distance_across_A": 2.52, "interface_dipole_eV": 0.27}, "standard_errors": {}, "definitions": {"electron_barrier_eV": "The substrate's conduction edge less the Fermi level.", "hole_barrier_eV": "The Fermi level less the substrate's valence edge.", "work_of_separation_J_per_m2": "The energy to part the interface into two relaxed slabs, with the film still strained.", "shortest_distance_across_A": "The shortest distance between an atom of the substrate and one of the film.", "interface_dipole_eV": "How far joining raises the film's levels against the substrate's, from where a common vacuum level puts them."}, "search": ["the learned potential PET-MAD, with D3's dispersion, relaxed 32 placings, and has a work of separation of 0.69 J/m² for this one", "GeAsSe ends, before relaxing and in one cell of its face, in As₂Se₂, Ge₃ at 1.6 Å, Ge at 1.8 Å", "PdHg ends, before relaxing and in one cell of its face, in PdHg, PdHg at 2.4 Å", "PdHg's (101) is (111) on the fcc-like axes that are often used for it"], "other_endings": [], "bonding": "shortest distance across 2.52 Å (Pd–As, the film's atom first); contacts within 1.17 times their covalent radii and 0.7 Å of both atoms' shortest: Pd–As 1.9 per nm² at 2.52–2.56 Å, Pd–Se 2.9 per nm² at 2.55–2.97 Å, Hg–As 1.0 per nm² at 2.81 Å, Hg–Se 1.0 per nm² at 2.85 Å", "structure": {"cell_A": [[5.091, 0.0, 0.0], [0.0, 20.378, 0.0], [0.0, 0.0, 48.0]], "symbols": "Se Se As As Ge Ge Ge Ge As As Se Se Se Se As As Ge Ge Ge Ge As As Se Se Se Se As As Ge Ge Ge Ge As As Se Se Se Se As As Ge Ge Ge Ge As As Se Se Se Se As As Ge Ge Ge Ge As As Se Se Se Se As As Ge Ge Ge Ge As As Se Se Se Se As As Ge Ge Ge Ge As As Se Se Se Se As As Ge Ge Ge Ge As As Se Se Pd Hg Pd Hg Pd Hg Pd Hg Pd Hg Pd Hg Pd Hg Pd Hg Pd Hg Pd Hg Pd Hg Pd Hg Pd Hg Pd Hg Pd Hg Pd Hg Pd Hg Pd Hg Pd Hg Pd Hg Pd Hg Pd Hg Pd Hg Pd Hg Pd Hg Pd Hg Pd Hg Pd Hg Pd Hg Pd Hg Pd Hg Pd Hg Pd Hg Pd Hg Pd Hg", "substrate_atoms": 96, "positions_from_the_learned_potential_A": [[4.74, 1.58, 7.4], [2.9, 8.61, 7.4], [0.4, 5.96, 7.68], [2.15, 4.23, 7.68], [3.82, 20.38, 8.89], [1.52, 7.64, 9.08], [1.03, 2.56, 9.08], [3.82, 5.1, 9.28], [0.41, 9.31, 10.48], [2.15, 0.88, 10.48], [4.72, 3.49, 10.76], [2.92, 6.7, 10.76], [0.36, 6.69, 13.38], [2.18, 3.5, 13.38], [4.69, 0.87, 13.61], [2.95, 9.32, 13.61], [1.27, 5.09, 14.87], [3.6, 2.55, 15.04], [4.04, 7.64, 15.04], [1.27, 0.0, 15.22], [4.69, 4.22, 16.47], [2.95, 5.97, 16.47], [0.36, 8.6, 16.7], [2.18, 1.59, 16.7], [4.73, 1.59, 19.3], [2.91, 8.6, 19.3], [0.4, 5.97, 19.54], [2.15, 4.22, 19.54], [3.82, 0.0, 20.79], [1.5, 7.64, 20.96], [1.05, 2.55, 20.96], [3.82, 5.09, 21.14], [0.4, 9.32, 22.39], [2.15, 0.87, 22.39], [4.73, 3.5, 22.62], [2.91, 6.69, 22.62], [0.29, 6.53, 25.21], [2.19, 3.55, 25.34], [4.74, 0.93, 25.44], [3.03, 9.33, 25.34], [1.26, 5.13, 26.84], [3.65, 2.57, 26.94], [4.0, 7.62, 26.82], [1.36, 0.04, 26.96], [4.67, 4.24, 28.42], [2.94, 6.05, 28.49], [0.59, 8.49, 28.3], [2.15, 1.63, 28.58], [4.74, 11.77, 7.4], [2.9, 18.8, 7.4], [0.4, 16.15, 7.68], [2.15, 14.42, 7.68], [3.82, 10.19, 8.89], [1.52, 17.83, 9.08], [1.03, 12.75, 9.08], [3.82, 15.28, 9.28], [0.41, 19.5, 10.48], [2.15, 11.07, 10.48], [4.72, 13.68, 10.76], [2.92, 16.89, 10.76], [0.36, 16.88, 13.38], [2.18, 13.69, 13.38], [4.69, 11.06, 13.61], [2.95, 19.51, 13.61], [1.27, 15.28, 14.87], [3.6, 12.74, 15.04], [4.04, 17.83, 15.04], [1.27, 10.19, 15.22], [4.69, 14.41, 16.47], [2.95, 16.16, 16.47], [0.36, 18.79, 16.7], [2.18, 11.78, 16.7], [4.73, 11.78, 19.3], [2.91, 18.79, 19.3], [0.4, 16.16, 19.54], [2.15, 14.41, 19.54], [3.82, 10.19, 20.79], [1.5, 17.83, 20.96], [1.05, 12.74, 20.96], [3.82, 15.28, 21.14], [0.4, 19.51, 22.39], [2.15, 11.06, 22.39], [4.73, 13.69, 22.62], [2.91, 16.88, 22.62], [0.33, 16.8, 25.25], [2.18, 13.67, 25.29], [4.75, 11.11, 25.37], [3.04, 19.51, 25.43], [1.31, 15.29, 26.77], [3.64, 12.68, 26.89], [4.05, 17.82, 26.93], [1.37, 10.23, 26.9], [4.72, 14.36, 28.28], [2.97, 16.1, 28.47], [0.62, 18.71, 28.43], [2.34, 11.63, 28.64], [4.81, 7.04, 40.35], [2.21, 8.49, 40.6], [1.67, 7.04, 38.1], [4.17, 8.5, 38.09], [3.61, 7.04, 35.76], [1.06, 8.5, 35.76], [0.5, 7.04, 33.44], [3.03, 8.48, 33.35], [2.68, 6.97, 30.91], [0.01, 8.52, 31.06], [4.81, 9.95, 40.35], [2.21, 11.4, 40.6], [1.67, 9.95, 38.1], [4.17, 11.41, 38.09], [3.61, 9.95, 35.76], [1.06, 11.41, 35.76], [0.48, 9.95, 33.44], [3.04, 11.4, 33.42], [2.5, 9.97, 31.08], [5.08, 11.4, 31.04], [4.81, 12.86, 40.35], [2.21, 14.32, 40.6], [1.67, 12.86, 38.1], [4.17, 14.32, 38.09], [3.61, 12.86, 35.76], [1.06, 14.32, 35.76], [0.49, 12.86, 33.43], [3.07, 14.33, 33.36], [2.57, 12.85, 31.07], [0.13, 14.29, 31.03], [4.81, 15.77, 40.35], [2.21, 17.23, 40.6], [1.67, 15.77, 38.1], [4.17, 17.23, 38.09], [3.61, 15.77, 35.76], [1.06, 17.23, 35.76], [0.5, 15.76, 33.43], [3.03, 17.22, 33.41], [2.54, 15.83, 30.95], [5.06, 17.2, 31.06], [4.81, 18.68, 40.35], [2.21, 20.14, 40.6], [1.67, 18.68, 38.1], [4.17, 20.14, 38.09], [3.61, 18.68, 35.76], [1.06, 20.14, 35.76], [0.45, 18.69, 33.44], [3.02, 20.15, 33.42], [2.41, 18.69, 31.16], [4.97, 20.16, 31.02], [4.81, 1.22, 40.35], [2.21, 2.67, 40.6], [1.67, 1.22, 38.1], [4.17, 2.67, 38.09], [3.61, 1.22, 35.76], [1.06, 2.67, 35.76], [0.48, 1.22, 33.43], [3.04, 2.67, 33.41], [2.45, 1.21, 31.07], [5.09, 2.68, 31.04], [4.81, 4.13, 40.35], [2.21, 5.58, 40.6], [1.67, 4.13, 38.1], [4.17, 5.58, 38.09], [3.61, 4.13, 35.76], [1.06, 5.58, 35.76], [0.48, 4.13, 33.44], [3.07, 5.59, 33.38], [2.58, 4.11, 31.08], [0.2, 5.62, 31.04]], "relaxed_positions_A": [[4.74, 1.58, 7.4], [2.9, 8.61, 7.4], [0.4, 5.96, 7.68], [2.15, 4.23, 7.68], [3.82, 20.38, 8.89], [1.52, 7.64, 9.08], [1.03, 2.56, 9.08], [3.82, 5.1, 9.28], [0.41, 9.31, 10.48], [2.15, 0.88, 10.48], [4.72, 3.49, 10.76], [2.92, 6.7, 10.76], [0.36, 6.69, 13.38], [2.18, 3.5, 13.38], [4.69, 0.87, 13.61], [2.95, 9.32, 13.61], [1.27, 5.09, 14.87], [3.6, 2.55, 15.04], [4.04, 7.64, 15.04], [1.27, 0.0, 15.22], [4.69, 4.22, 16.47], [2.95, 5.97, 16.47], [0.36, 8.6, 16.7], [2.18, 1.59, 16.7], [4.73, 1.59, 19.3], [2.91, 8.6, 19.3], [0.4, 5.97, 19.54], [2.15, 4.22, 19.54], [3.82, 0.0, 20.79], [1.5, 7.64, 20.96], [1.05, 2.55, 20.96], [3.82, 5.09, 21.14], [0.4, 9.32, 22.39], [2.15, 0.87, 22.39], [4.73, 3.5, 22.62], [2.91, 6.69, 22.62], [0.27, 6.54, 25.19], [2.19, 3.53, 25.3], [4.73, 0.93, 25.43], [3.02, 9.35, 25.36], [1.27, 5.13, 26.8], [3.64, 2.58, 26.92], [3.99, 7.61, 26.82], [1.35, 0.05, 26.96], [4.67, 4.25, 28.39], [2.93, 6.04, 28.51], [0.57, 8.48, 28.29], [2.17, 1.62, 28.59], [4.74, 11.77, 7.4], [2.9, 18.8, 7.4], [0.4, 16.15, 7.68], [2.15, 14.42, 7.68], [3.82, 10.19, 8.89], [1.52, 17.83, 9.08], [1.03, 12.75, 9.08], [3.82, 15.28, 9.28], [0.41, 19.5, 10.48], [2.15, 11.07, 10.48], [4.72, 13.68, 10.76], [2.92, 16.89, 10.76], [0.36, 16.88, 13.38], [2.18, 13.69, 13.38], [4.69, 11.06, 13.61], [2.95, 19.51, 13.61], [1.27, 15.28, 14.87], [3.6, 12.74, 15.04], [4.04, 17.83, 15.04], [1.27, 10.19, 15.22], [4.69, 14.41, 16.47], [2.95, 16.16, 16.47], [0.36, 18.79, 16.7], [2.18, 11.78, 16.7], [4.73, 11.78, 19.3], [2.91, 18.79, 19.3], [0.4, 16.16, 19.54], [2.15, 14.41, 19.54], [3.82, 10.19, 20.79], [1.5, 17.83, 20.96], [1.05, 12.74, 20.96], [3.82, 15.28, 21.14], [0.4, 19.51, 22.39], [2.15, 11.06, 22.39], [4.73, 13.69, 22.62], [2.91, 16.88, 22.62], [0.31, 16.81, 25.23], [2.16, 13.64, 25.28], [4.74, 11.1, 25.38], [3.03, 19.53, 25.41], [1.31, 15.29, 26.74], [3.63, 12.68, 26.9], [4.02, 17.81, 26.91], [1.36, 10.25, 26.94], [4.7, 14.4, 28.27], [2.94, 16.1, 28.49], [0.55, 18.74, 28.43], [2.35, 11.65, 28.68], [4.92, 7.04, 40.34], [2.31, 8.49, 40.59], [1.77, 7.04, 38.09], [4.27, 8.5, 38.08], [3.71, 7.04, 35.75], [1.17, 8.5, 35.75], [0.55, 7.05, 33.43], [3.07, 8.47, 33.37], [2.66, 6.96, 30.89], [-0.04, 8.53, 31.07], [4.92, 9.95, 40.34], [2.31, 11.4, 40.59], [1.77, 9.95, 38.09], [4.27, 11.41, 38.08], [3.71, 9.95, 35.75], [1.17, 11.41, 35.75], [0.52, 9.95, 33.44], [3.09, 11.41, 33.43], [2.44, 9.95, 31.13], [5.04, 11.4, 31.06], [4.92, 12.86, 40.34], [2.31, 14.32, 40.59], [1.77, 12.86, 38.09], [4.27, 14.32, 38.08], [3.71, 12.86, 35.75], [1.17, 14.32, 35.75], [0.54, 12.87, 33.43], [3.12, 14.33, 33.36], [2.53, 12.84, 31.09], [0.09, 14.29, 31.03], [4.92, 15.77, 40.34], [2.31, 17.23, 40.59], [1.77, 15.77, 38.09], [4.27, 17.23, 38.08], [3.71, 15.77, 35.75], [1.17, 17.23, 35.75], [0.56, 15.76, 33.41], [3.08, 17.21, 33.42], [2.51, 15.82, 30.95], [5.04, 17.21, 31.08], [4.92, 18.68, 40.34], [2.31, 20.14, 40.59], [1.77, 18.68, 38.09], [4.27, 20.14, 38.08], [3.71, 18.68, 35.75], [1.17, 20.14, 35.75], [0.49, 18.69, 33.44], [3.07, 20.15, 33.43], [2.4, 18.69, 31.18], [4.97, 20.15, 31.06], [4.92, 1.22, 40.34], [2.31, 2.67, 40.59], [1.77, 1.22, 38.09], [4.27, 2.67, 38.08], [3.71, 1.22, 35.75], [1.17, 2.67, 35.75], [0.53, 1.22, 33.42], [3.08, 2.67, 33.42], [2.41, 1.22, 31.09], [5.02, 2.69, 31.05], [4.92, 4.13, 40.34], [2.31, 5.58, 40.59], [1.77, 4.13, 38.09], [4.27, 5.59, 38.08], [3.71, 4.13, 35.75], [1.17, 5.58, 35.75], [0.53, 4.13, 33.43], [3.12, 5.59, 33.38], [2.5, 4.09, 31.12], [0.17, 5.63, 31.07]], "largest_force_eV_per_A": 0.012}, "run_times": ["structure search with the learned potential PET-MAD and D3 (166 atoms): 328 s on 16 vCPUs (AMD EPYC).", "r²SCAN+rVV10 potentials and edges of a bulk crystal in our DFT code (24 atoms): 32 s on 16 vCPUs (Intel Xeon).", "HSE06 band edges of a bulk crystal in our DFT code (24 atoms): 33 s on 60 vCPUs (Intel Xeon).", "r²SCAN+rVV10 relaxation of a slab in our DFT code, 3 runs (70 to 166 atoms): 177 to 2,391 s each on 16 vCPUs (Intel Xeon).", "r²SCAN+rVV10 single point of a slab in our DFT code (166 atoms): 289 s on 60 vCPUs (Intel Xeon).", "r²SCAN+rVV10 single point of a slab in our DFT code, 2 runs (70 to 96 atoms): 96 to 161 s each on 16 vCPUs (Intel Xeon)."]}